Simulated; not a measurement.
{"material": "P4/mmm CoPt(001) on Fm-3m Cs₂SnCl₆(100)", "family": "metals on semiconductors and insulators", "design": {"substrate": "Cs2SnCl6", "film": "CoPt", "fit": 1}, "method": "One abrupt interface between two stoichiometric slabs in vacuum, at 0 K, with the film strained to the substrate. Indices are on the axes of each space group's standard setting. Each crystal was relaxed beforehand in r²SCAN+rVV10 in VASP. The learned potential PET-MAD ranked its faces and endings, and with D3 chose the arrangement, and but for magnetic metals and some other magnets set the film's thinning and inner displacements and each slab's far face, which DFT holds as they are. r²SCAN+rVV10 in our DFT code (PAW, 480 eV, dipole correction) relaxed up to 6 Å on each side of the interface, and the same atoms of each slab alone, for up to three pairs of endings. The values are those of the pair with the highest work of separation less the cost of its two cuts, which is the potential's less what the bare slabs gain in DFT. Band edges are those of the unstrained bulk crystals in HSE06, plus any spin–orbit shift from r²SCAN in VASP, lined up by the atoms' potentials in each slab's middle, and followed to the interface along any field there.", "check_against_measurements": {"summary": "The barriers were compared with published measurements on 249 pairs, whatever face was measured and with a pair's two barriers related by its measured gap, and were 0.45 eV off for electrons and 0.53 for holes (root mean square), with the largest misses on wide gaps. Their differences between two substrates under one metal beat predicting none, though for electrons only narrowly without the gaps of over 5 eV, but those between two metals on one substrate didn't: they were 0.44 eV off against 0.38, though 70% of those measured at 0.2 eV or more had the right sign. The works were compared with those of 62 pairs, mostly from liquid drops on ceramics or glass and then raised by 28% (the median by which the solid metals' calculated surface energies exceed their liquids' measured surface tensions), and were 0.76 J/m² too high on average, most of all on nitrides, SiC and diamond, and their differences were worse than predicting none (1.04 against 0.54 J/m²). The dipole is unchecked. Where two metals' barriers were calculated to differ by 0.65 eV or more, the measured difference was typically a third of that, so a ranking of metals is the calculation's, and may not hold in real contacts. The 25 electron barriers that were calculated at 0.6 eV or less, with 1.5 eV or more for holes, were 0.5 eV too low on average. About a fifth of the library was added after this comparison: most of its magnets, ordered alloys and semimetals, every crystal of over 24 atoms, and those with Pr, Nd or a noble gas. Eleven electron barriers with those metals, seven of them Cr's, were then 0.77 eV off, or 0.43 without Cr on BN, which was 2.2 eV too low. Three more were stopped unfinished.", "properties": {"electron barrier": {"bar": "missed, with an error in a change of substrate of 0.63 eV, against a bar of 0.40 and 1.31 for predicting no change", "least_change_taken_as_resolved": "0.65 eV"}, "hole barrier": {"bar": "missed, with an error in a change of substrate of 0.80 eV, against a bar of 0.40 and 1.71 for predicting no change", "least_change_taken_as_resolved": "0.8 eV"}}, "failed": {"a barrier's change between two metals on one substrate": "an error of 0.44 eV, against a bar of 0.40 and 0.38 for predicting no change", "work of separation": "an error in a change of 1.04 J/m², against a bar of 0.45 and 0.54 for predicting no change"}}, "known_limit": "Against measurements of liquid metals on crystals with a gap, this method's works of separation did worse than predicting no change. They are those of ideal, clean faces, and can be many times the measured ones, above all on diamond, SiC and nitrides. Our DFT code often warns that a k-mesh, which is shifted off Γ, lacks the crystal's symmetry. For 107 bulk crystals with that warning, the HSE06 gaps were within 0.1 eV of VASP's. Its effect on the slabs is untested.", "warnings": ["Nothing tests how far the two crystals would react in time, or whether this interface could be grown. Other faces, endings or oxygen contents can give very different values."], "caution": "Some of these results are doubtful; see the notes after them.", "substrate": {"formula": "Cs2SnCl6", "space_group": "Fm-3m", "lattice_lengths_A": [10.288, 10.288, 10.288], "face": "(100)", "cells_in_the_ending": 1, "outer_planes_before_relaxing": "CsCl, SnCl₄ at 2.6 Å (the cut goes through a plane of Cs₂Cl₂, and leaves it partly filled, with CsCl)", "on_the_relaxed_bare_face": "each element's outermost atom lies at a depth of 0.0 Å for Cl, 0.2 Å for Cs and 2.5 Å for Sn", "hse06_gap_eV": 3.92, "r2scan_rvv10_gap_without_spin_orbit_coupling_eV": 3.06, "spin_orbit_coupling_included": true, "bare_ionisation_energy_eV": 6.62, "bare_electron_affinity_eV": 2.7}, "film": {"formula": "CoPt", "space_group": "P4/mmm", "lattice_lengths_A": [2.672, 2.672, 3.711], "face": "(001)", "cells_in_the_ending": 1, "outer_planes_before_relaxing": "Pt, Co at 1.9 Å", "on_the_relaxed_bare_face": "each element's outermost atom lies at a depth of 0.0 Å for Pt and 1.9 Å for Co", "note": "The lattice lengths are the unstrained crystal's, and the bare levels the strained film's.", "bare_work_function_eV": 5.21}, "fit": "8 cells of CoPt(001) on 1 of Cs₂SnCl₆(100), with [1-10] along [011], in 52.9 Å² and 100 atoms; the film is strained by −3.7% and −3.7% in the plane and +4.1% along its normal", "values": {"electron_barrier_eV": 1.69, "hole_barrier_eV": 2.23, "work_of_separation_J_per_m2": 0.32, "shortest_distance_across_A": 3.34, "interface_dipole_eV": 0.82}, "standard_errors": {}, "definitions": {"electron_barrier_eV": "The substrate's conduction edge less the Fermi level.", "hole_barrier_eV": "The Fermi level less the substrate's valence edge.", "work_of_separation_J_per_m2": "The energy to part the interface into two relaxed slabs, with the film still strained.", "shortest_distance_across_A": "The shortest distance between an atom of the substrate and one of the film.", "interface_dipole_eV": "How far joining raises the film's levels against the substrate's, from where a common vacuum level puts them."}, "search": ["the learned potential PET-MAD, with D3's dispersion, relaxed 32 placings of 2 pairs of endings, and has a work of separation of 0.22 J/m² for this one", "Cs₂SnCl₆ ends, before relaxing and in one cell of its face, in CsCl, SnCl₄ at 2.6 Å (the cut goes through a plane of Cs₂Cl₂, and leaves it partly filled, with CsCl)", "CoPt ends, before relaxing and in one cell of its face, in Pt, Co at 1.9 Å", "the potential has no spin, and was given Ni in place of Co", "in the search, ferromagnetic CoPt kept its bulk's structure throughout"], "other_endings": ["in the same DFT with CoPt ending in Co, Pt at 1.9 Å, which ranks 0.04 J/m² behind: electron barrier 0.61 eV, hole barrier 3.31 eV, dipole +1.28 eV and work of separation 0.31 J/m², with a bare work function of 4.59 eV for CoPt and Co–Cl nearest across (its joined cell's furthest atom, of Cs, moved 0.48 Å)"], "bonding": "shortest distance across 3.34 Å (Pt–Cl, the film's atom first); contacts within 1.17 times their covalent radii and 0.7 Å of both atoms' shortest: Pt–Cs 7.6 per nm² at 3.66–3.95 Å", "structure": {"cell_A": [[7.274, 0.0, 0.0], [0.0, 7.274, 0.0], [0.0, 0.0, 50.4]], "symbols": "Cs Cl Sn Cl Cl Cl Cl Cl Cs Cs Cl Sn Cl Cl Cl Cl Cl Cs Cs Cl Sn Cl Cl Cl Cl Cl Cs Cs Cl Sn Cl Cl Cl Cl Cl Cs Co Pt Co Pt Co Pt Co Pt Co Pt Co Pt Co Pt Co Pt Co Pt Co Pt Co Pt Co Pt Co Pt Co Pt Co Pt Co Pt Co Pt Co Pt Co Pt Co Pt Co Pt Co Pt Co Pt Co Pt Co Pt Co Pt Co Pt Co Pt Co Pt Co Pt Co Pt Co Pt", "substrate_atoms": 36, "positions_from_the_learned_potential_A": [[3.63, 7.27, 6.86], [3.63, 3.63, 6.66], [3.64, 3.63, 9.13], [1.91, 5.37, 9.15], [5.36, 1.9, 9.14], [1.91, 1.9, 9.15], [5.36, 5.36, 9.14], [3.64, 3.64, 11.58], [0.0, 3.64, 11.72], [3.64, 7.27, 11.78], [7.27, 7.27, 11.89], [0.0, 0.0, 14.34], [5.54, 1.73, 14.34], [1.73, 5.54, 14.34], [5.54, 5.54, 14.34], [1.73, 1.73, 14.34], [0.0, 0.0, 16.8], [3.64, -0.0, 16.92], [0.0, 3.64, 16.92], [3.64, 3.64, 17.04], [3.64, 3.64, 19.49], [1.9, 5.37, 19.49], [5.37, 1.9, 19.49], [1.9, 1.9, 19.49], [5.37, 5.37, 19.49], [3.64, 3.64, 21.93], [0.01, 3.62, 22.09], [3.65, 7.26, 22.16], [0.0, 7.27, 22.22], [0.02, 7.27, 24.69], [5.56, 1.72, 24.67], [1.75, 5.54, 24.66], [5.55, 5.54, 24.68], [1.75, 1.72, 24.65], [0.04, 7.26, 27.16], [0.04, 3.62, 26.92], [1.91, 5.1, 43.74], [1.91, 3.28, 41.8], [1.91, 5.1, 39.87], [1.91, 3.28, 37.94], [1.91, 5.1, 36.01], [1.91, 3.28, 34.08], [1.91, 5.1, 32.14], [1.91, 3.28, 30.21], [5.54, 5.1, 43.74], [5.54, 3.28, 41.8], [5.54, 5.1, 39.87], [5.54, 3.28, 37.94], [5.54, 5.1, 36.01], [5.54, 3.28, 34.08], [5.54, 5.1, 32.14], [5.54, 3.28, 30.21], [0.09, 3.28, 43.74], [0.09, 1.46, 41.8], [0.09, 3.28, 39.87], [0.09, 1.46, 37.94], [0.09, 3.28, 36.01], [0.09, 1.46, 34.08], [0.09, 3.28, 32.14], [0.09, 1.46, 30.21], [1.91, 1.46, 43.74], [1.91, 6.92, 41.8], [1.91, 1.46, 39.87], [1.91, 6.92, 37.94], [1.91, 1.46, 36.01], [1.91, 6.92, 34.08], [1.91, 1.46, 32.14], [1.91, 6.92, 30.21], [3.72, 3.28, 43.74], [3.72, 1.46, 41.8], [3.72, 3.28, 39.87], [3.72, 1.46, 37.94], [3.72, 3.28, 36.01], [3.72, 1.46, 34.08], [3.72, 3.28, 32.14], [3.72, 1.46, 30.21], [5.54, 1.46, 43.74], [5.54, 6.92, 41.8], [5.54, 1.46, 39.87], [5.54, 6.92, 37.94], [5.54, 1.46, 36.01], [5.54, 6.92, 34.08], [5.54, 1.46, 32.14], [5.54, 6.92, 30.21], [0.09, 6.92, 43.74], [0.09, 5.1, 41.8], [0.09, 6.92, 39.87], [0.09, 5.1, 37.94], [0.09, 6.92, 36.01], [0.09, 5.1, 34.08], [0.09, 6.92, 32.14], [0.09, 5.1, 30.21], [3.72, 6.92, 43.74], [3.72, 5.1, 41.8], [3.72, 6.92, 39.87], [3.72, 5.1, 37.94], [3.72, 6.92, 36.01], [3.72, 5.1, 34.08], [3.72, 6.92, 32.14], [3.72, 5.1, 30.21]], "relaxed_positions_A": [[3.63, 7.27, 6.86], [3.63, 3.63, 6.66], [3.64, 3.63, 9.13], [1.91, 5.37, 9.15], [5.36, 1.9, 9.14], [1.91, 1.9, 9.15], [5.36, 5.36, 9.14], [3.64, 3.64, 11.58], [0.0, 3.64, 11.72], [3.64, 7.27, 11.78], [7.27, 7.27, 11.89], [0.0, 0.0, 14.34], [5.54, 1.73, 14.34], [1.73, 5.54, 14.34], [5.54, 5.54, 14.34], [1.73, 1.73, 14.34], [0.0, 0.0, 16.8], [3.64, 0.0, 16.92], [0.0, 3.64, 16.92], [3.64, 3.64, 17.04], [3.64, 3.64, 19.49], [1.9, 5.37, 19.49], [5.37, 1.9, 19.49], [1.9, 1.9, 19.49], [5.37, 5.37, 19.49], [3.64, 3.64, 21.95], [0.0, 3.63, 22.07], [3.65, 7.27, 22.12], [0.0, 7.26, 22.25], [0.01, 7.27, 24.71], [5.56, 1.72, 24.7], [1.75, 5.54, 24.69], [5.56, 5.55, 24.71], [1.75, 1.71, 24.69], [0.03, 7.27, 27.24], [0.04, 3.63, 26.94], [1.91, 5.1, 43.67], [1.91, 3.28, 41.74], [1.91, 5.1, 39.81], [1.91, 3.28, 37.88], [1.91, 5.1, 35.94], [1.91, 3.28, 34.04], [1.91, 5.11, 32.11], [1.91, 3.28, 30.27], [5.54, 5.1, 43.67], [5.54, 3.28, 41.74], [5.54, 5.1, 39.81], [5.54, 3.28, 37.88], [5.54, 5.1, 35.94], [5.54, 3.28, 34.04], [5.54, 5.11, 32.11], [5.54, 3.29, 30.27], [0.09, 3.28, 43.67], [0.09, 1.46, 41.74], [0.09, 3.28, 39.81], [0.09, 1.46, 37.88], [0.09, 3.28, 35.94], [0.09, 1.46, 34.04], [0.09, 3.27, 32.11], [0.09, 1.46, 30.24], [1.91, 1.46, 43.67], [1.91, 6.92, 41.74], [1.91, 1.46, 39.81], [1.91, 6.92, 37.88], [1.91, 1.46, 35.94], [1.91, 6.92, 34.04], [1.9, 1.45, 32.1], [1.91, 6.92, 30.24], [3.72, 3.28, 43.67], [3.72, 1.46, 41.74], [3.72, 3.28, 39.81], [3.72, 1.46, 37.88], [3.72, 3.28, 35.94], [3.72, 1.46, 34.04], [3.72, 3.28, 32.11], [3.73, 1.47, 30.25], [5.54, 1.46, 43.67], [5.54, 6.92, 41.74], [5.54, 1.46, 39.81], [5.54, 6.92, 37.88], [5.54, 1.46, 35.94], [5.54, 6.92, 34.04], [5.55, 1.45, 32.1], [5.54, 6.92, 30.24], [0.09, 6.92, 43.67], [0.09, 5.1, 41.74], [0.09, 6.92, 39.81], [0.09, 5.1, 37.88], [0.09, 6.92, 35.94], [0.09, 5.1, 34.04], [0.09, 6.93, 32.11], [0.09, 5.1, 30.28], [3.72, 6.92, 43.67], [3.72, 5.1, 41.74], [3.72, 6.92, 39.81], [3.72, 5.1, 37.88], [3.72, 6.92, 35.94], [3.72, 5.1, 34.04], [3.73, 6.92, 32.09], [3.72, 5.09, 30.25]], "largest_force_eV_per_A": 0.03}, "notes_on_the_results": {"warnings": ["Cs₂SnCl₆'s bare levels, and so the dipole, are those of its partly filled plane, and may be far from a real surface's. So may the line-up, where the crystals hardly bond."]}, "run_times": ["structure search with the learned potential PET-MAD and D3 (100 atoms): 161 s on 16 vCPUs (AMD EPYC).", "r²SCAN+rVV10 potentials and edges of a bulk crystal in our DFT code (9 atoms): 6 s on 16 vCPUs (AMD EPYC).", "HSE06 band edges of a bulk crystal in our DFT code (9 atoms): 10 s on 16 vCPUs (AMD EPYC).", "r²SCAN+rVV10 relaxation of a slab in our DFT code, 5 runs (36 to 100 atoms): 22 to 1,790 s each on 16 vCPUs (AMD EPYC, Intel Xeon).", "r²SCAN+rVV10 single point of a slab in our DFT code, 2 runs (100 atoms): 919 to 1,264 s each on 60 vCPUs (AMD EPYC, Intel Xeon).", "r²SCAN+rVV10 single point of a slab in our DFT code, 3 runs (36 to 64 atoms): 37 to 146 s each on 16 vCPUs (AMD EPYC, Intel Xeon)."]}